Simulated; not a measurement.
{"formula": "TlTaSi3O9", "space_group": "P-6c2", "property": "Bader charges", "method": {"name": "r²SCAN, with Bader's analysis of the density", "program": "our DFT code", "known_error": "In our tests on over 100 crystals, our DFT code's and VASP's mean charges of an element differed by 0.01 e in the median, and by about 0.3 e at most, in perchlorates, where our DFT code's match a calculation with all the electrons."}, "notes": ["Sites are numbered by element in the order of the structure's list, and are given only where an element's atoms differ by 0.05 e or more.", "A Bader charge is not an oxidation state: in a salt it's usually smaller, and in an alloy it also counts how the atoms share the space.", "Our own script averages the atoms' charges, and gives any maximum of the density on a bond between two like atoms of a non-metal or metalloid to those atoms.", "The values leave out spin–orbit coupling.", "The remaining notes are on the crystal's structure and ground state.", "In a wide-gap oxide of Ti, V, Nb, Ta, Mo or W, the gap in r²SCAN is typically 0 to 15% below the measured edge of absorption, by our tests.", "With spin–orbit coupling a gap in r²SCAN is usually too narrow, so it needn't be nearer the real one than the gap without."], "values": {"mean_charges_e": {"Tl": 0.87, "Ta": 3.15, "Si": 3.34, "O": -1.56}, "charges_of_unlike_sites_e": {"O1": -1.69, "O2": -1.5}, "mean_basin_volumes_Å3": {"Tl": 30.8, "Ta": 8.8, "Si": 2.8, "O": 16.4}}, "structure": {"cell": {"a": 6.847, "c": 9.831}, "sites": [["Tl", "2a", 0, 0, 0], ["Ta", "2c", "1/3", "2/3", 0], ["Si", "6k", 0.4564, 0.0533, 0.25], ["O", "6k", 0.4202, 0.2718, 0.25], ["O", "12l", 0.0943, 0.4347, 0.1154]], "relaxed_in": "r²SCAN", "starting_structure": "a guess, made by putting other elements into another crystal's structure, and relaxing or resizing it with learned potentials"}, "ground_state": {"method": "r²SCAN", "program": "our DFT code", "energy_above_hull_meV_per_atom": 0, "magnetic_order": "none"}, "notes_on_the_results": {"notes": ["The basins leave out 2% of the cell, where the density is under 0.001 electrons per bohr³."]}, "run_times": {"this_property": ["Our DFT code, r²SCAN single point with Bader charges (28 atoms, 144 k-points): 35 s on 4 vCPUs (AMD EPYC)."]}}